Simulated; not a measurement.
{"series": "Local modes of C_O–H_i in monoclinic ZrO₂, by charge", "what_changes": "the charge", "about": "These values are gathered from the members' own records, and the series may have further members that aren't given here. A pair of members is compared in the methods that have both. The methods disagree on it if two put it in opposite orders, each by more than any stated margin, and it's otherwise too close to tell if one is within that margin. Signs are counted likewise. A percentage is null where the mean size is within the margin. Agreement between methods doesn't show that they're right.", "quantities": [{"quantity": "the harmonic wavenumber of the highest local vibrational mode of the defect's light atoms and their neighbours, in cm⁻¹", "methods_and_checks": ["Plane-wave PAW DFT in VASP, by finite displacements, in cells of 64 to 224 sites. Each method relaxes the defect itself, on one fixed lattice. A mode counts as local only outside the host's phonon bands, so a defect with none may still vibrate faster than one whose mode lies in a gap between them. Another method's value is for the mode that is highest in r²SCAN, though it may not be that method's own highest. It's r²SCAN's value times their ratio, which may be from a smaller cell or fewer k-points. A small v is a vacancy. For modes of H, r²SCAN passed a check against 43 measured lines, mostly stretches, in Si, Ge, III–V and II–VI compounds and oxides. Taking the anharmonic fundamental where one is given, it was 3.3% off on average and 12% at worst, and its changes between defects in one host were 15% off, with the right sign in all 61 that were over 3%. Ten of those stretches have only a harmonic value, which was 5% too high on average. With the same anharmonic shifts, HSE06 was about 4% off (mostly too high), PBEsol 6% (mostly too low) and RPBE 3%."], "members": [{"member": "-1", "note": "In r²SCAN it lies 269% above the host's phonon bands. The light atom with the largest share is H (92%), which is nearest to C at 1.10 Å and Zr at 2.22 Å. Its form may be metastable in r²SCAN.", "r²SCAN": 2979.0, "HSE06": 2993.0, "PBEsol": 2831.0, "RPBE": 2910.0}, {"member": "+1", "note": "In r²SCAN it lies 285% above the host's phonon bands. The light atom with the largest share is H (93%), which is nearest to C at 1.09 Å and Zr at 2.34 Å.", "r²SCAN": 3101.0, "HSE06": 3110.0, "PBEsol": 2961.0, "RPBE": 3059.0}, {"member": "+3", "note": "In r²SCAN it lies 285% above the host's phonon bands. The light atom with the largest share is H (93%), which is nearest to C at 1.09 Å and Zr at 2.42 Å.", "r²SCAN": 3104.0, "HSE06": 3123.0, "PBEsol": 2972.0, "RPBE": 3063.0}], "agreement": {"margin": 10.0, "all methods": {"on_each_member's_sign": {"agree": 3, "disagree": 0}, "on_each_pair's_order": {"agree": 2, "disagree": 0, "too_close_to_tell": 1}}, "HSE06 against r²SCAN": {"on_each_member's_sign": {"agree": 3, "disagree": 0}, "on_each_pair's_order": {"agree": 2, "disagree": 0, "too_close_to_tell": 1}, "mean_difference": 14.0, "mean_absolute_difference_as_percent_of_the_mean_size": 0.5, "mean_absolute_difference_in_changes_between_members_as_percent_of_their_mean_size": 8.0}, "PBEsol against r²SCAN": {"on_each_member's_sign": {"agree": 3, "disagree": 0}, "on_each_pair's_order": {"agree": 2, "disagree": 0, "too_close_to_tell": 1}, "mean_difference": -140.0, "mean_absolute_difference_as_percent_of_the_mean_size": 4.6, "mean_absolute_difference_in_changes_between_members_as_percent_of_their_mean_size": 12.8}, "RPBE against r²SCAN": {"on_each_member's_sign": {"agree": 3, "disagree": 0}, "on_each_pair's_order": {"agree": 2, "disagree": 0, "too_close_to_tell": 1}, "mean_difference": -50.7, "mean_absolute_difference_as_percent_of_the_mean_size": 1.7, "mean_absolute_difference_in_changes_between_members_as_percent_of_their_mean_size": 22.4}}}]}